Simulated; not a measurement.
{"formula": "LaPt3Al5", "space_group": "Pnma", "property": "orbital make-up of the electronic states", "method": {"name": "r²SCAN, with Löwdin's projections of the states", "program": "our DFT code", "known_error": "In our tests on 61 crystals, our DFT code and VASP agreed within 0.05 eV on a centre and 1 point on a share nine times in ten, but another choice of orbitals often changes a share by 10 to 60% of itself, and typically moves a centre by 0.1 eV, or by 0.3 for an early metal's d and 0.7 for a metal's p."}, "notes": ["Our DFT code projects the states on free atoms' orbitals, made orthogonal by Löwdin's method, and our own script averages over energy, so counts and shares are approximate.", "A shell's centre is the mean energy of the middle 80% of its filled states, over all its element's atoms, and its marks are the means around their 10% and 90% points. Its count includes its share of the bonds, so a formally empty shell has one too.", "Energies are from the Fermi level, and states are counted down to −12 eV, or −17 for La 5d and Al 3p. A shell may have gaps between its marks, so its centre is a mean and needn't be a level. Weight in a distant band can pull a mark far out, and the centre too.", "Densities of states are of both spins, and are converged to about 5%, except beside narrow peaks and in dips. Those at the Fermi level are averaged over about 0.1 eV, so beside a steep edge they take in its tail.", "The rest of the states lies in shells that aren't named, such as most elements' outer s, or in no orbital, as between the atoms. Most metals' empty p shells aren't projected on, so their neighbours' counts and shares take in part of that weight.", "The d shell of La is wide enough to take in part of the neighbours' states, so its weight in the filled states and at the Fermi level can be too high.", "The f shell of La is empty in the free atom, so its count is mixed in from other states, and its weight in the filled states and at the Fermi level depends much on the projection.", "These states are calculated without spin–orbit coupling, which would split Pt 5d."], "structure": {"cell": {"a": 20.695, "b": 4.162, "c": 7.359}, "sites": [["La", "4c", 0.1399, 0.25, 0.1156], ["Pt", "4c", 0.2367, 0.25, 0.6121], ["Pt", "4c", 0.4158, 0.25, 0.9227], ["Pt", "4c", 0.4287, 0.25, 0.3356], ["Al", "4c", 0.0172, 0.25, 0.3884], ["Al", "4c", 0.1165, 0.25, 0.6443], ["Al", "4c", 0.2908, 0.25, 0.9216], ["Al", "4c", 0.2998, 0.25, 0.3062], ["Al", "4c", 0.4926, 0.25, 0.6319]], "relaxed_in": "r²SCAN", "starting_structure": "a guess, made by putting other elements into another crystal's structure, and relaxing or resizing it with learned potentials"}, "values": {"filled_shells": {"La 5d": {"electrons_per_atom": 2.2, "centre_eV": -2.68, "lower_mark_eV": -6.5, "upper_mark_eV": -0.4}, "La 4f": {"electrons_per_atom": 0.2, "centre_eV": -2.08, "lower_mark_eV": -5.1, "upper_mark_eV": -0.2}, "Pt 5d": {"electrons_per_atom": 9.0, "centre_eV": -4.2, "lower_mark_eV": -5.8, "upper_mark_eV": -2.5}, "Al 3p": {"electrons_per_atom": 2.1, "centre_eV": -3.88, "lower_mark_eV": -8.0, "upper_mark_eV": -0.6}}, "states_at_the_fermi_level_per_eV_per_atom": 0.36, "mean_states_per_eV_per_atom_in_ranges_from_the_fermi_level": {"−1.5 to 0 eV": 0.42, "−0.3 to 0 eV": 0.34, "0 to 0.3 eV": 0.35, "0 to 1.5 eV": 0.28}, "shares_at_the_fermi_level_percent": {"Al 3p": 47, "La 5d": 19, "Pt 5d": 15, "La 4f": 3, "the rest": 16}, "states_at_the_fermi_level_per_eV_per_atom_of_its_element": {"La 5d": 0.61, "La 4f": 0.097, "Pt 5d": 0.16, "Al 3p": 0.3}}, "ground_state": {"method": "r²SCAN", "program": "our DFT code", "energy_above_hull_meV_per_atom": 0, "magnetic_order": "none"}, "notes_on_the_results": {"notes": ["Within 1.5 eV of the Fermi level the density of states, per eV and atom and averaged over about 0.1 eV, is highest (0.48) at −1.05 eV. Within 1.5 eV of the Fermi level it is lowest (0.21) at +1.25 eV."]}, "run_times": {"this_property": ["Our DFT code, r²SCAN single point with density of states (36 atoms, 135 k-points, 576-point k-mesh for the density of states): 4.3 min on 16 vCPUs (Intel Xeon)."]}}